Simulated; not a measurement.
{"subject": "Diffusion of W along the Σ17 (530)[001] symmetric tilt boundary of Mo (bcc)", "series": ["Solutes and the host's own atoms diffusing along the Σ17 (530)[001] symmetric tilt boundary of Mo (bcc), in which the moving element changes", "Diffusion of W along grain boundaries of Mo (bcc), in which the boundary changes", "Diffusion of W along the Σ17 (530)[001] symmetric tilt boundary of metals, in which the host changes"], "method": "Plane-wave PAW r²SCAN, at a cutoff of 450 eV, with no spin–orbit coupling, zero-point energy, tunnelling or entropy. The periodic cell has 144 sites and one defect, 9.5 Å from its images. Its size is fixed, as are the atoms at its second boundary, 13.2 Å away. The perfect crystal's cell has 128 sites, and meshes that are about as dense. A learned potential proposed the defect's forms and the hops between them, some of several atoms at once, within about 4.5 Å of the boundary. An optimiser of ours then relaxed on r²SCAN's forces the forms that might be lowest, and the forms and saddles of the lowest routes, aiming at 0.03 eV/Å, on 4 k-points and with a Gaussian smearing of 0.25 eV. Those runs had no spin. It passed by those of the host's hops that the potential, corrected by the case's DFT results, put about 0.3 eV or more under their route's top. Hops in which atoms pass from site to site in a ring round the cell were left out. Each relaxed hop was traced from end to end, in steps that move no atom by more than about 1 Å, so a short one may have no points but its ends and its top. No frequencies were calculated. Each energy is a single point on 25 k-points, with a search for lower electronic states, extrapolated from a smearing of 0.15 eV. There the program solves a few k-points and interpolates to the rest, and the search's trials take a coarser mesh. The other methods are such single points on r²SCAN's deciding structures, on 25 k-points, scaled to their own volume of Mo: PBEsol (330 eV, lengths × 0.9932) and RPBE (330 eV, lengths × 1.008). Lengths, charges and moments are r²SCAN's. A route is a chain of hops that carries W on without end, at least partly along the named direction, and its migration barrier is its highest point over that defect's lowest form. A guest and its vacancy or extra atom travel together, within about half the cell's width, so routes on which they part are left out. Each activation energy counts from the lowest state in its own cell, so where the boundary binds the mover it can have a higher one than the crystal and still carry more. An activation energy adds the cost of forming that defect from the lowest state of W in the same cell, with the host's atoms taken from or given to the perfect crystal.", "known_errors": "In random cases without a gap, a second search, twice as hard and on another potential, changed the easiest direction's value by 0.03 eV on average (2% of the mean value), and by over 0.1 eV in 4 of 32, and the other direction's by 0.02 eV on average (1% of the mean value), and by over 0.1 eV in 3 of 32. In tests, mostly of metals' grain boundaries, a new search in a cell of about twice the area changed the easiest direction's value by 0.15 eV on average (8% of the mean value), and by over 0.1 eV in 7 of 12, and the other direction's by 0.13 eV on average (6% of the mean value), and by over 0.1 eV in 3 of 11. One ordered boundary or interface at 0 K isn't a real one, which is more disordered and has many routes.", "lab_check": "This sort missed its lab check, of activation energies in metals. Differences between guests in one metal were off by 0.41 eV, or 148% of their measured size. Differences between metals' self-diffusion were off by 0.50 eV, or 54% of their measured size. Most guests' measurements are of the triple product, which includes segregation, and were compared with the route's top over the guest in the perfect crystal. The median of three of our higher-energy boundaries stood for a polycrystal. Each was taken in its easiest direction, though a real polycrystal needs the harder ones too.", "clean_boundary": {"method": "r²SCAN", "crystal": "bcc", "sigma": 17, "disorientation_deg": 28.07, "energy_J_m2": 2.053, "excess_volume_A": 0.22, "work_of_separation_J_m2": 4.55, "roomiest_hole_radius_A": 2.0, "roomiest_hole_radius_in_the_bulk_A": 1.76, "repeat_in_coincidence_cells": 1, "found_by": "A search of 2,924 trials on interatomic potentials, ranked by the learned PET-MAD, varied the grains' slide, the boundary's number of atoms and its repeat, at the crystal's composition. r²SCAN relaxed the lowest candidates, and this is the lowest of those that ended soundly, or the simplest that ties with it."}, "doubts": ["Some of these results are doubtful; see the notes after them."], "in_the_perfect_crystal": [{"defect": "W on a site", "searched": {"PET-MAD": {"starts": 5, "forms": 1}, "r²SCAN": {"forms": 1}}, "forms": [{"form": "A", "W": {"neighbours_A": {"Mo": [2.73, 2.73, 2.73, 2.73, 2.73, 2.73, 2.73, 2.73, 3.15, 3.15, 3.15, 3.15, 3.15, 3.15]}, "next_atom_beyond_those_A": 4.46, "Voronoi_volume_A3": 15.7, "from_the_nearest_Mo_site_A": 0.0, "Bader_charge_e": -0.18}, "over_the_lowest_form_eV": {"r²SCAN": 0.0}}], "lowest_form_over_the_lowest_state_of_W_here_eV": {"r²SCAN": 0.0, "PBEsol": 0.0, "RPBE": 0.0}}, {"defect": "W in place of Mo, with one Mo vacancy", "searched": {"PET-MAD": {"starts": 25, "forms": 6, "paths": 16}, "r²SCAN": {"forms": 6, "paths": 1}}, "forms": [{"form": "A", "W": {"neighbours_A": {"Mo": [2.71, 2.71, 2.71, 2.71, 2.75, 2.75, 2.75, 2.75, 3.14, 3.14, 3.14, 3.14, 3.18]}, "next_atom_beyond_those_A": 4.41, "Voronoi_volume_A3": 15.9, "from_the_nearest_Mo_site_A": 0.03, "Bader_charge_e": -0.25}, "emptiest_Mo_site_before_it_was_emptied": {"neighbours_A": {"Mo": [2.73, 2.73, 2.73, 2.73, 2.73, 2.73, 2.73, 2.73, 3.15, 3.15, 3.15, 3.15, 3.15, 3.15]}, "next_atom_beyond_those_A": 4.46, "Voronoi_volume_A3": 15.6}, "nearest_atom_to_that_site_now_A": 2.71, "W_to_that_A": 3.12, "over_the_lowest_form_eV": {"r²SCAN": 0.0}}, {"form": "B", "W": {"neighbours_A": {"Mo": [2.7, 2.71, 2.71, 2.73, 2.73, 2.73, 2.73, 3.12, 3.13, 3.13, 3.16, 3.16, 3.16]}, "next_atom_beyond_those_A": 4.43, "Voronoi_volume_A3": 17.1, "from_the_nearest_Mo_site_A": 0.02, "Bader_charge_e": -0.12}, "emptiest_Mo_site_before_it_was_emptied": {"neighbours_A": {"Mo": [2.73, 2.73, 2.73, 2.73, 2.73, 2.73, 2.73, 2.73, 3.15, 3.15, 3.15, 3.15, 3.15, 3.15]}, "next_atom_beyond_those_A": 4.46, "Voronoi_volume_A3": 15.6}, "nearest_atom_to_that_site_now_A": 2.7, "W_to_that_A": 2.71, "over_the_lowest_form_eV": {"r²SCAN": 0.05}}], "lowest_form_over_the_lowest_state_of_W_here_eV": {"r²SCAN": 3.06, "PBEsol": 2.97, "RPBE": 2.76}, "main_hops": [{"hop": 1, "between_forms": ["B", "B"], "atoms_that_move_A": [["W", 2.69]], "W_at_the_top": {"neighbours_A": {"Mo": [2.67, 2.67, 2.67, 2.67, 2.67, 2.67]}, "next_atom_beyond_those_A": 3.37, "Voronoi_volume_A3": 19.4, "Bader_charge_e": -0.01}, "top_over_its_two_ends_eV": {"r²SCAN": [1.6, 1.6]}, "top_over_the_lowest_form_eV": {"r²SCAN": 1.65}}], "lowest_route_in_any_direction": {"hops_in_a_repeat": 5, "repeat_A": 2.74, "highest_hop": 1, "migration_barrier_eV": {"r²SCAN": 1.65, "PBEsol": 1.5, "RPBE": 1.45}}}, {"defect": "W as an interstitial, or on a site beside an interstitial Mo atom", "not_calculated": "The learned potential put this defect's forms, and any routes that it found, over 1 eV above another's."}], "at_the_boundary": [{"defect": "W on a site", "searched": {"PET-MAD": {"starts": 24, "forms": 8}, "r²SCAN": {"forms": 7}}, "forms": [{"form": "A", "W": {"height_A": 4.17, "neighbours_A": {"Mo": [2.7, 2.71, 2.73, 2.73, 2.74, 2.76, 2.76, 2.82, 3.04, 3.11, 3.14, 3.15, 3.15, 3.17]}, "next_atom_beyond_those_A": 4.29, "Voronoi_volume_A3": 15.7, "from_the_nearest_Mo_site_A": 0.01, "Bader_charge_e": -0.15}, "over_the_lowest_form_eV": {"r²SCAN": 0.0}}, {"form": "B", "W": {"height_A": 3.04, "neighbours_A": {"Mo": [2.67, 2.73, 2.74, 2.75, 2.76, 2.77, 2.79, 2.99, 3.06, 3.06, 3.15, 3.15, 3.18, 3.18]}, "next_atom_beyond_those_A": 4.25, "Voronoi_volume_A3": 16.1, "from_the_nearest_Mo_site_A": 0.0, "Bader_charge_e": -0.16}, "over_the_lowest_form_eV": {"r²SCAN": 0.03}}, {"form": "C", "W": {"height_A": 3.65, "neighbours_A": {"Mo": [2.59, 2.67, 2.7, 2.72, 2.73, 2.75, 2.76, 2.76]}, "next_atom_beyond_those_A": 3.11, "Voronoi_volume_A3": 15.5, "from_the_nearest_Mo_site_A": 0.01, "Bader_charge_e": -0.17}, "over_the_lowest_form_eV": {"r²SCAN": 0.04}}], "lowest_form_over_the_lowest_state_of_W_here_eV": {"r²SCAN": 0.0, "PBEsol": 0.0, "RPBE": 0.0}}, {"defect": "W in place of Mo, with one Mo vacancy", "searched": {"PET-MAD": {"starts": 284, "forms": 262, "paths": 731}, "r²SCAN": {"forms": 82, "paths": 22, "further_tops_looked_at": 36}}, "forms": [{"form": "A", "W": {"height_A": 4.13, "neighbours_A": {"Mo": [2.7, 2.73, 2.73, 2.75, 2.75, 2.75, 2.76, 2.84, 3.03, 3.12, 3.14, 3.14, 3.16, 3.19]}, "next_atom_beyond_those_A": 4.26, "Voronoi_volume_A3": 15.8, "from_the_nearest_Mo_site_A": 0.07, "Bader_charge_e": -0.15}, "emptiest_Mo_site_before_it_was_emptied": {"height_A": 0.52, "neighbours_A": {"Mo": [2.45, 2.52, 2.68, 2.74, 2.75, 2.79, 2.9, 2.99, 3.07, 3.15, 3.15, 3.2]}, "next_atom_beyond_those_A": 3.53, "Voronoi_volume_A3": 15.9}, "nearest_atom_to_that_site_now_A": 2.07, "W_to_that_A": 5.1, "over_the_lowest_form_eV": {"r²SCAN": 0.0}}, {"form": "B", "W": {"height_A": 4.12, "neighbours_A": {"Mo": [2.69, 2.71, 2.72, 2.73, 2.76, 2.76, 2.77, 2.87, 3.0, 3.14, 3.14, 3.15, 3.2, 3.2]}, "next_atom_beyond_those_A": 4.27, "Voronoi_volume_A3": 15.8, "from_the_nearest_Mo_site_A": 0.09, "Bader_charge_e": -0.15}, "emptiest_Mo_site_before_it_was_emptied": {"height_A": 0.52, "neighbours_A": {"Mo": [2.45, 2.52, 2.68, 2.74, 2.75, 2.79, 2.9, 2.99, 3.07, 3.15, 3.15, 3.2]}, "next_atom_beyond_those_A": 3.53, "Voronoi_volume_A3": 15.9}, "nearest_atom_to_that_site_now_A": 2.07, "W_to_that_A": 4.89, "over_the_lowest_form_eV": {"r²SCAN": 0.01}}, {"form": "C", "W": {"height_A": 1.9, "neighbours_A": {"Mo": [2.7, 2.72, 2.73, 2.76, 2.78, 2.84, 2.84, 2.99, 3.1, 3.11, 3.14, 3.14, 3.18, 3.24]}, "next_atom_beyond_those_A": 4.2, "Voronoi_volume_A3": 16.6, "from_the_nearest_Mo_site_A": 0.12, "Bader_charge_e": -0.13}, "emptiest_Mo_site_before_it_was_emptied": {"height_A": 0.52, "neighbours_A": {"Mo": [2.45, 2.52, 2.68, 2.74, 2.75, 2.79, 2.9, 2.99, 3.07, 3.15, 3.15, 3.2]}, "next_atom_beyond_those_A": 3.53, "Voronoi_volume_A3": 15.9}, "nearest_atom_to_that_site_now_A": 2.08, "W_to_that_A": 4.07, "over_the_lowest_form_eV": {"r²SCAN": 0.06}}, {"form": "D", "W": {"height_A": 0.52, "neighbours_A": {"Mo": [2.47, 2.55, 2.69, 2.72, 2.72, 2.73, 2.85, 2.98, 3.05, 3.13]}, "next_atom_beyond_those_A": 3.15, "Voronoi_volume_A3": 15.7, "from_the_nearest_Mo_site_A": 0.01, "Bader_charge_e": -0.2}, "emptiest_Mo_site_before_it_was_emptied": {"height_A": 0.52, "neighbours_A": {"Mo": [2.45, 2.52, 2.68, 2.74, 2.75, 2.79, 2.9, 2.99, 3.07, 3.15, 3.15, 3.2]}, "next_atom_beyond_those_A": 3.53, "Voronoi_volume_A3": 15.9}, "nearest_atom_to_that_site_now_A": 2.08, "W_to_that_A": 4.77, "over_the_lowest_form_eV": {"r²SCAN": 0.15}}, {"form": "E", "W": {"height_A": 2.56, "neighbours_A": {"Mo": [2.53, 2.64, 2.72, 2.74, 2.74, 2.75, 2.81, 2.84, 3.08, 3.12, 3.14, 3.16]}, "next_atom_beyond_those_A": 3.37, "Voronoi_volume_A3": 15.8, "from_the_nearest_Mo_site_A": 0.08, "Bader_charge_e": -0.18}, "emptiest_Mo_site_before_it_was_emptied": {"height_A": 1.61, "neighbours_A": {"Mo": [2.45, 2.57, 2.65, 2.68, 2.7, 2.71, 2.9, 3.04, 3.06]}, "next_atom_beyond_those_A": 3.15, "Voronoi_volume_A3": 15.4}, "nearest_atom_to_that_site_now_A": 1.94, "W_to_that_A": 5.26, "over_the_lowest_form_eV": {"r²SCAN": 0.23}}, {"form": "F", "W": {"height_A": 1.6, "neighbours_A": {"Mo": [2.69, 2.74, 2.77, 2.87, 2.9, 3.03, 3.05, 3.06, 3.09, 3.2, 3.23, 3.25, 3.34]}, "next_atom_beyond_those_A": 3.57, "Voronoi_volume_A3": 18.7, "from_the_nearest_Mo_site_A": 0.56, "Bader_charge_e": -0.07}, "emptiest_Mo_site_before_it_was_emptied": {"height_A": 2.58, "neighbours_A": {"Mo": [2.52, 2.64, 2.65, 2.73, 2.73, 2.75, 2.75, 2.85, 3.11, 3.12, 3.15, 3.15, 3.29]}, "next_atom_beyond_those_A": 3.8, "Voronoi_volume_A3": 15.5}, "nearest_atom_to_that_site_now_A": 1.83, "W_to_that_A": 2.34, "over_the_lowest_form_eV": {"r²SCAN": 0.64}}, {"form": "G", "W": {"height_A": 0.51, "neighbours_A": {"Mo": [2.49, 2.54, 2.68, 2.69, 2.78, 2.82, 2.84, 3.0, 3.07, 3.09, 3.1, 3.15]}, "next_atom_beyond_those_A": 4.05, "Voronoi_volume_A3": 15.9, "from_the_nearest_Mo_site_A": 0.07, "Bader_charge_e": -0.23}, "emptiest_Mo_site_before_it_was_emptied": {"height_A": 0.65, "neighbours_A": {"Mo": [2.68, 2.68, 2.74, 2.77, 2.79, 2.87, 3.04, 3.15, 3.15, 3.17, 3.25, 3.28, 3.29]}, "next_atom_beyond_those_A": 3.44, "Voronoi_volume_A3": 17.6}, "nearest_atom_to_that_site_now_A": 2.49, "W_to_that_A": 3.58, "over_the_lowest_form_eV": {"r²SCAN": 1.5}}], "lowest_form_over_the_lowest_state_of_W_here_eV": {"r²SCAN": 1.37, "PBEsol": 1.44, "RPBE": 1.28}, "main_hops": [{"hop": 1, "between_forms": ["E", "F"], "atoms_that_move_A": [["Mo", 2.36], ["W", 2.31]], "W_at_the_top": {"height_A": 2.21, "neighbours_A": {"Mo": [2.58, 2.61, 2.65, 2.68, 2.78, 2.78, 2.98, 3.2, 3.22]}, "next_atom_beyond_those_A": 3.37, "Voronoi_volume_A3": 17.7, "Bader_charge_e": -0.09}, "top_over_its_two_ends_eV": {"r²SCAN": [1.29, 0.88]}, "top_over_the_lowest_form_eV": {"r²SCAN": 1.52}}, {"hop": 2, "between_forms": ["one that isn't listed", "one that isn't listed"], "atoms_that_move_A": [["Mo", 2.99]], "Mo_at_the_top": {"height_A": 0.56, "neighbours_A": {"Mo": [2.39, 2.57, 2.58, 2.69, 2.76, 2.92]}, "next_atom_beyond_those_A": 3.12, "Voronoi_volume_A3": 18.3, "Bader_charge_e": 0.0}, "top_over_the_lowest_form_eV": {"r²SCAN": 1.61}}, {"hop": 3, "between_forms": ["one that isn't listed", "E"], "atoms_that_move_A": [["Mo", 2.99]], "Mo_at_the_top": {"height_A": 0.55, "neighbours_A": {"Mo": [2.39, 2.56, 2.58, 2.7, 2.76, 2.91]}, "next_atom_beyond_those_A": 3.13, "Voronoi_volume_A3": 18.3, "Bader_charge_e": 0.0}, "top_over_the_lowest_form_eV": {"r²SCAN": 1.62}}, {"hop": 4, "between_forms": ["G", "one that isn't listed"], "atoms_that_move_A": [["Mo", 2.69]], "Mo_at_the_top": {"height_A": 0.54, "neighbours_A": {"Mo": [2.5, 2.56, 2.62, 2.83, 2.88, 2.89, 2.89, 3.11]}, "next_atom_beyond_those_A": 3.19, "Voronoi_volume_A3": 19.1, "Bader_charge_e": -0.01}, "top_over_the_lowest_form_eV": {"r²SCAN": 1.67}}, {"hop": 5, "between_forms": ["G", "D"], "atoms_that_move_A": [["Mo", 2.56]], "Mo_at_the_top": {"height_A": 0.61, "neighbours_A": {"Mo": [2.47, 2.66, 2.67, 2.68, 2.77, 2.85, 3.01]}, "next_atom_beyond_those_A": 3.27, "Voronoi_volume_A3": 19.3, "Bader_charge_e": 0.0}, "top_over_its_two_ends_eV": {"r²SCAN": [0.17, 1.51]}, "top_over_the_lowest_form_eV": {"r²SCAN": 1.67}}], "lowest_route_along_[001]": {"hops_in_a_repeat": 66, "repeat_A": {"[001]": 11.03, "[3-50]": 9.19}, "highest_hop": 5, "migration_barrier_eV": {"r²SCAN": 1.67, "PBEsol": 1.65, "RPBE": 1.53}}, "lowest_route_along_[3-50]": {"hops_in_a_repeat": 66, "repeat_A": {"[001]": 11.03, "[3-50]": 9.19}, "highest_hop": 5, "migration_barrier_eV": {"r²SCAN": 1.67, "PBEsol": 1.65, "RPBE": 1.53}}}, {"defect": "W as an interstitial, or on a site beside an interstitial Mo atom", "searched": {"PET-MAD": {"starts": 202, "forms": 50, "paths": 648}, "r²SCAN": {"forms": 27, "paths": 8, "further_tops_looked_at": 2}}, "forms": [{"form": "A", "W": {"height_A": 3.71, "neighbours_A": {"Mo": [2.61, 2.69, 2.71, 2.73, 2.73, 2.73, 2.79, 2.8, 3.0, 3.1, 3.14, 3.15, 3.16, 3.2]}, "next_atom_beyond_those_A": 4.32, "Voronoi_volume_A3": 15.5, "from_the_nearest_Mo_site_A": 0.11, "Bader_charge_e": -0.14}, "Mo_atom_farthest_off_a_site": {"height_A": 0.26, "neighbours_A": {"Mo": [2.33, 2.39, 2.61, 2.65, 2.69, 2.74, 2.81, 2.83, 2.99, 3.0]}, "next_atom_beyond_those_A": 3.39, "Voronoi_volume_A3": 14.5, "from_the_nearest_Mo_site_A": 1.36}, "W_to_that_A": 4.48, "host_atoms_well_off_their_sites": 2, "over_the_lowest_form_eV": {"r²SCAN": 0.0}}, {"form": "B", "W": {"height_A": 2.66, "neighbours_A": {"Mo": [2.6, 2.67, 2.7, 2.71, 2.72, 2.72, 2.82, 2.84, 2.99, 3.09, 3.14, 3.15, 3.16, 3.25]}, "next_atom_beyond_those_A": 4.31, "Voronoi_volume_A3": 15.4, "from_the_nearest_Mo_site_A": 0.11, "Bader_charge_e": -0.13}, "Mo_atom_farthest_off_a_site": {"height_A": 0.26, "neighbours_A": {"Mo": [2.34, 2.4, 2.61, 2.65, 2.68, 2.74, 2.81, 2.84, 2.99], "W": [2.99]}, "next_atom_beyond_those_A": 3.38, "Voronoi_volume_A3": 14.5, "from_the_nearest_Mo_site_A": 1.36}, "W_to_that_A": 2.99, "host_atoms_well_off_their_sites": 2, "over_the_lowest_form_eV": {"r²SCAN": 0.01}}, {"form": "C", "W": {"height_A": 3.66, "neighbours_A": {"Mo": [2.61, 2.68, 2.7, 2.74, 2.74, 2.75, 2.76, 2.76, 3.12, 3.13, 3.14, 3.16, 3.18]}, "next_atom_beyond_those_A": 3.72, "Voronoi_volume_A3": 15.7, "from_the_nearest_Mo_site_A": 0.08, "Bader_charge_e": -0.19}, "Mo_atom_farthest_off_a_site": {"height_A": 0.26, "neighbours_A": {"Mo": [2.33, 2.4, 2.6, 2.65, 2.69, 2.74, 2.81, 2.83, 2.99, 3.0]}, "next_atom_beyond_those_A": 3.39, "Voronoi_volume_A3": 14.5, "from_the_nearest_Mo_site_A": 1.36}, "W_to_that_A": 4.55, "host_atoms_well_off_their_sites": 2, "over_the_lowest_form_eV": {"r²SCAN": 0.02}}, {"form": "D", "W": {"height_A": 1.64, "neighbours_A": {"Mo": [2.47, 2.6, 2.66, 2.66, 2.7, 2.75, 3.05, 3.05, 3.06, 3.11, 3.13, 3.15, 3.2]}, "next_atom_beyond_those_A": 3.93, "Voronoi_volume_A3": 15.6, "from_the_nearest_Mo_site_A": 0.12, "Bader_charge_e": -0.18}, "Mo_atom_farthest_off_a_site": {"height_A": 0.25, "neighbours_A": {"Mo": [2.33, 2.4, 2.61, 2.65, 2.69, 2.75, 2.81, 2.83, 3.0, 3.0]}, "next_atom_beyond_those_A": 3.39, "Voronoi_volume_A3": 14.5, "from_the_nearest_Mo_site_A": 1.35}, "W_to_that_A": 3.93, "host_atoms_well_off_their_sites": 2, "over_the_lowest_form_eV": {"r²SCAN": 0.12}}, {"form": "E", "W": {"height_A": 0.43, "neighbours_A": {"Mo": [2.63, 2.63, 2.63, 2.68, 2.83, 2.83, 2.98, 3.0, 3.07, 3.19, 3.23]}, "next_atom_beyond_those_A": 3.49, "Voronoi_volume_A3": 17.2, "from_the_nearest_Mo_site_A": 0.42, "Bader_charge_e": -0.01}, "Mo_atom_farthest_off_a_site": {"height_A": 0.27, "neighbours_A": {"Mo": [2.33, 2.4, 2.64, 2.69, 2.73, 2.82, 2.82, 2.99, 2.99], "W": [2.63]}, "next_atom_beyond_those_A": 3.4, "Voronoi_volume_A3": 14.5, "from_the_nearest_Mo_site_A": 1.35}, "W_to_that_A": 2.63, "host_atoms_well_off_their_sites": 2, "over_the_lowest_form_eV": {"r²SCAN": 0.14}}, {"form": "F", "W": {"height_A": 1.28, "neighbours_A": {"Mo": [2.36, 2.43, 2.63, 2.67, 2.7, 2.74, 2.9, 2.99]}, "next_atom_beyond_those_A": 3.0, "Voronoi_volume_A3": 15.1, "from_the_nearest_Mo_site_A": 0.97, "Bader_charge_e": -0.23}, "Mo_atom_farthest_off_a_site": {"height_A": 0.29, "neighbours_A": {"W": [2.36], "Mo": [2.38, 2.6, 2.65, 2.68, 2.74, 2.82, 2.84, 2.98, 2.99]}, "next_atom_beyond_those_A": 3.42, "Voronoi_volume_A3": 14.5, "from_the_nearest_Mo_site_A": 1.39}, "W_to_that_A": 2.36, "host_atoms_well_off_their_sites": 1, "over_the_lowest_form_eV": {"r²SCAN": 0.25}}, {"form": "G", "W": {"height_A": 1.23, "neighbours_A": {"Mo": [2.41, 2.54, 2.65, 2.66, 2.71, 2.71, 2.93, 3.0, 3.01, 3.02, 3.07]}, "next_atom_beyond_those_A": 3.13, "Voronoi_volume_A3": 15.1, "from_the_nearest_Mo_site_A": 0.77, "Bader_charge_e": -0.17}, "Mo_atom_farthest_off_a_site": {"height_A": 0.8, "neighbours_A": {"Mo": [2.33, 2.58, 2.71, 2.71, 2.72, 2.75, 2.8, 2.93, 3.04], "W": [2.41]}, "next_atom_beyond_those_A": 3.44, "Voronoi_volume_A3": 14.4, "from_the_nearest_Mo_site_A": 1.65}, "W_to_that_A": 2.41, "host_atoms_well_off_their_sites": 1, "over_the_lowest_form_eV": {"r²SCAN": 0.51}}], "lowest_form_over_the_lowest_state_of_W_here_eV": {"r²SCAN": 1.53, "PBEsol": 1.56, "RPBE": 1.42}, "main_hops": [{"hop": 1, "between_forms": ["F", "one that isn't listed"], "atoms_that_move_A": [["W", 2.12], ["Mo", 1.01], ["Mo", 0.83]], "W_at_the_top": {"height_A": 0.27, "neighbours_A": {"Mo": [2.41, 2.43, 2.6, 2.6, 2.65, 2.68, 2.94]}, "next_atom_beyond_those_A": 3.25, "Voronoi_volume_A3": 16.2, "Bader_charge_e": -0.16}, "top_over_the_lowest_form_eV": {"r²SCAN": 1.13}}, {"hop": 2, "between_forms": ["E", "G"], "atoms_that_move_A": [["Mo", 2.3], ["Mo", 1.38], ["W", 1.17]], "W_at_the_top": {"height_A": 1.22, "neighbours_A": {"Mo": [2.54, 2.58, 2.62, 2.66, 2.7, 2.75, 2.82, 2.85, 3.01, 3.06, 3.14, 3.15, 3.23]}, "next_atom_beyond_those_A": 3.87, "Voronoi_volume_A3": 15.1, "Bader_charge_e": -0.21}, "top_over_its_two_ends_eV": {"r²SCAN": [1.03, 0.66]}, "top_over_the_lowest_form_eV": {"r²SCAN": 1.17}}, {"hop": 3, "between_forms": ["one that isn't listed", "one that isn't listed"], "atoms_that_move_A": [["Mo", 2.09], ["Mo", 0.97]], "Mo_at_the_top": {"height_A": 1.66, "neighbours_A": {"Mo": [2.49, 2.51, 2.51, 2.52, 2.59, 2.75, 2.81, 2.88]}, "next_atom_beyond_those_A": 3.24, "Voronoi_volume_A3": 15.3, "Bader_charge_e": -0.14}, "top_over_the_lowest_form_eV": {"r²SCAN": 1.64}}, {"hop": 4, "between_forms": ["one that isn't listed", "one that isn't listed"], "atoms_that_move_A": [["W", 1.47], ["Mo", 1.36], ["Mo", 1.04], ["Mo", 1.02], ["Mo", 0.9], ["Mo", 0.81]], "W_at_the_top": {"height_A": 1.78, "neighbours_A": {"Mo": [2.46, 2.52, 2.53, 2.68, 2.81, 2.91, 2.95, 3.07, 3.1, 3.13, 3.22]}, "next_atom_beyond_those_A": 3.7, "Voronoi_volume_A3": 16.4, "Bader_charge_e": -0.17}, "top_over_the_lowest_form_eV": {"r²SCAN": 1.77}}, {"hop": 5, "between_forms": ["D", "F"], "atoms_that_move_A": [["W", 2.51], ["Mo", 2.44], ["Mo", 1.94], ["Mo", 1.47], ["Mo", 0.89]], "W_at_the_top": {"height_A": 1.68, "neighbours_A": {"Mo": [2.52, 2.53, 2.53, 2.53, 2.57, 2.74, 2.8, 2.84]}, "next_atom_beyond_those_A": 3.21, "Voronoi_volume_A3": 15.4, "Bader_charge_e": -0.25}, "top_over_its_two_ends_eV": {"r²SCAN": [1.66, 1.53]}, "top_over_the_lowest_form_eV": {"r²SCAN": 1.78}}], "lowest_route_along_[001]": {"hops_in_a_repeat": 4, "repeat_A": {"[001]": 3.15, "[3-50]": 0.0}, "highest_hop": 2, "migration_barrier_eV": {"r²SCAN": 1.17, "PBEsol": 1.12, "RPBE": 1.08}}, "lowest_route_along_[3-50]": {"hops_in_a_repeat": 20, "repeat_A": {"[001]": 1.57, "[3-50]": 9.19}, "highest_hop": 5, "migration_barrier_eV": {"r²SCAN": 1.78, "PBEsol": 1.73, "RPBE": 1.6}}}], "result": {"in the perfect crystal": {"carried_in_r²SCAN_by": "W in place of Mo, with one Mo vacancy", "activation_energy_eV": {"r²SCAN": 4.71, "PBEsol": 4.47, "RPBE": 4.21}}, "along [001]": {"carried_in_r²SCAN_by": "W as an interstitial, or on a site beside an interstitial Mo atom", "activation_energy_eV": {"r²SCAN": 2.7, "PBEsol": 2.68, "RPBE": 2.5}}, "along [3-50]": {"carried_in_r²SCAN_by": "W in place of Mo, with one Mo vacancy", "activation_energy_eV": {"r²SCAN": 3.04, "PBEsol": 3.08, "RPBE": 2.81}}, "segregation_energy_eV_negative_if_bound": {"r²SCAN": 0.01, "PBEsol": 0.01, "RPBE": 0.01}, "easiest_top_over_the_lowest_state_in_the_perfect_crystal_eV": {"r²SCAN": 2.72, "PBEsol": 2.69, "RPBE": 2.51}, "easiest_direction_less_the_perfect_crystal_eV": {"r²SCAN": -2.01, "PBEsol": -1.79, "RPBE": -1.71}, "agreement": "The methods agree on the sign. In r²SCAN, PBEsol and RPBE the activation energy is lower along the boundary. They span 0.30 eV, or 15% of the largest.", "with_the_segregation_energy_counted": {"about": "That difference plus the segregation energy is the change in the activation energy of the flux of W, while it's dilute and in equilibrium with the perfect crystal. A strongly bound one soon fills its sites, and then gains less.", "easiest_direction_less_the_perfect_crystal_eV": {"r²SCAN": -2.0, "PBEsol": -1.79, "RPBE": -1.7}, "agreement": "The methods agree on the sign. In r²SCAN, PBEsol and RPBE that flux has a lower activation energy along the boundary. They span 0.30 eV, or 15% of the largest."}, "log10_rates": {"about": "The common logarithm of (kT/h) exp(−E/kT), per second, with that activation energy as E. The prefactor is assumed, and entropies and correlation are left out, so it may be off by a few powers of ten.", "at_100_C": {"easiest direction": {"r²SCAN": -23.6, "PBEsol": -23.3, "RPBE": -20.9, "spread": 2.7}, "perfect crystal": {"r²SCAN": -50.7, "PBEsol": -47.5, "RPBE": -44.0, "spread": 6.7}}, "at_400_C": {"easiest direction": {"r²SCAN": -7.1, "PBEsol": -6.9, "RPBE": -5.6, "spread": 1.5}, "perfect crystal": {"r²SCAN": -22.1, "PBEsol": -20.3, "RPBE": -18.4, "spread": 3.7}}}}, "structures": {"of": "W as an interstitial, or on a site beside an interstitial Mo atom, at the boundary, relaxed in r²SCAN", "cell_A": [[9.4523, 0.0, 0.0], [4.7262, 9.186, 0.0], [0.0, 0.0, 26.3686]], "boundary_at_z_A": 13.18, "symbols": "Mo Mo Mo Mo Mo Mo Mo Mo Mo Mo Mo Mo Mo Mo Mo Mo Mo Mo Mo Mo Mo Mo Mo Mo Mo Mo Mo Mo Mo Mo Mo Mo Mo Mo Mo Mo Mo Mo Mo Mo Mo Mo Mo Mo Mo Mo Mo Mo Mo Mo Mo Mo Mo Mo Mo Mo Mo Mo Mo Mo Mo Mo Mo Mo Mo Mo Mo Mo Mo Mo Mo Mo Mo Mo Mo Mo Mo Mo Mo Mo Mo Mo Mo Mo Mo Mo Mo Mo Mo Mo Mo Mo Mo Mo Mo Mo Mo Mo Mo Mo Mo Mo Mo Mo Mo Mo Mo Mo Mo Mo Mo Mo Mo Mo Mo Mo Mo Mo Mo Mo Mo Mo Mo Mo Mo Mo Mo Mo Mo Mo Mo Mo Mo Mo Mo Mo Mo Mo Mo Mo Mo Mo Mo Mo W", "lowest_form_A": [[0.13, 4.9, 0.52], [1.66, 7.1, 0.65], [2.12, 0.15, 1.61], [0.5, 2.29, 1.95], [-0.29, 6.89, 24.42], [1.33, 4.75, 24.76], [2.45, 2.51, 25.72], [0.92, 0.31, 25.84], [3.28, 4.9, 0.52], [4.81, 7.1, 0.65], [5.27, 0.15, 1.61], [3.65, 2.29, 1.95], [2.86, 6.89, 24.42], [4.48, 4.75, 24.76], [5.6, 2.51, 25.72], [4.07, 0.31, 25.84], [6.44, 4.9, 0.52], [7.96, 7.1, 0.65], [8.42, 0.15, 1.61], [6.8, 2.29, 1.95], [6.01, 6.89, 24.42], [7.63, 4.75, 24.76], [8.75, 2.51, 25.72], [7.22, 0.31, 25.84], [1.88, 4.44, 2.56], [0.31, 6.64, 3.02], [-1.17, 8.75, 3.63], [1.96, 1.77, 4.16], [0.36, 3.92, 4.68], [1.92, 6.07, 5.2], [0.36, 8.22, 5.76], [0.35, 1.22, 6.28], [1.91, 3.38, 6.84], [0.33, 5.53, 7.37], [-1.23, 7.68, 7.86], [1.9, 0.68, 8.41], [0.3, 2.82, 8.97], [1.86, 4.99, 9.53], [0.37, 7.13, 10.12], [0.39, 0.15, 10.53], [1.78, 2.29, 11.2], [0.15, 4.4, 11.57], [0.12, 6.49, 13.45], [0.58, 8.97, 12.61], [1.54, 4.22, 13.72], [-0.07, 2.12, 13.9], [-0.45, 9.07, 14.84], [1.34, 6.91, 15.46], [-0.24, 4.73, 15.84], [1.3, 2.56, 16.28], [2.8, 0.44, 16.87], [-0.35, 7.44, 17.44], [1.26, 5.26, 17.98], [-0.32, 3.12, 18.48], [1.24, 0.97, 19.01], [1.24, 7.99, 19.55], [-0.34, 5.82, 20.1], [1.23, 3.65, 20.62], [2.79, 1.5, 21.16], [-0.37, 8.52, 21.7], [1.24, 6.37, 22.22], [-0.34, 4.17, 22.74], [1.14, 2.05, 23.35], [1.13, 9.04, 23.8], [5.03, 4.44, 2.56], [3.46, 6.64, 3.02], [1.97, 8.75, 3.63], [5.11, 1.77, 4.16], [3.51, 3.92, 4.68], [5.07, 6.07, 5.19], [3.5, 8.23, 5.76], [3.5, 1.21, 6.28], [5.06, 3.36, 6.83], [3.47, 5.52, 7.36], [1.91, 7.67, 7.91], [5.07, 0.66, 8.44], [3.45, 2.81, 8.97], [5.01, 4.97, 9.49], [3.53, 7.12, 10.11], [3.53, 0.13, 10.47], [4.93, 2.24, 11.23], [3.35, 4.37, 11.58], [2.62, 6.66, 12.74], [3.79, 9.01, 12.65], [4.63, 4.3, 13.71], [3.07, 2.09, 14.0], [2.7, 9.09, 14.83], [4.34, 6.91, 15.19], [2.92, 4.74, 15.82], [4.46, 2.58, 16.28], [5.95, 0.46, 16.89], [2.84, 7.45, 17.46], [4.42, 5.28, 17.93], [2.83, 3.12, 18.47], [4.39, 0.97, 19.02], [4.39, 7.99, 19.54], [2.82, 5.82, 20.1], [4.38, 3.66, 20.62], [5.94, 1.5, 21.16], [2.78, 8.52, 21.7], [4.39, 6.38, 22.22], [2.81, 4.17, 22.75], [4.29, 2.05, 23.35], [4.28, 9.04, 23.8], [8.18, 4.44, 2.56], [6.61, 6.64, 3.02], [5.13, 8.75, 3.62], [8.26, 1.77, 4.16], [6.66, 3.91, 4.67], [8.22, 6.07, 5.2], [6.66, 8.23, 5.74], [6.65, 1.21, 6.28], [8.21, 3.37, 6.83], [6.63, 5.51, 7.32], [5.04, 7.69, 7.86], [8.2, 0.67, 8.44], [6.6, 2.8, 8.98], [7.83, 6.69, 11.91], [6.57, 7.16, 9.9], [6.72, 0.11, 10.56], [8.09, 2.3, 11.21], [6.43, 4.36, 11.58], [5.23, 6.68, 12.48], [6.96, 9.07, 12.6], [7.81, 4.29, 13.72], [6.23, 2.1, 13.94], [5.84, 9.04, 14.8], [7.5, 6.92, 15.2], [6.06, 4.76, 15.78], [7.61, 2.58, 16.27], [9.11, 0.45, 16.86], [5.97, 7.43, 17.4], [7.56, 5.28, 17.92], [5.98, 3.13, 18.46], [7.54, 0.97, 19.02], [7.53, 7.99, 19.54], [5.96, 5.82, 20.09], [7.53, 3.66, 20.61], [9.09, 1.5, 21.17], [5.94, 8.52, 21.7], [7.54, 6.38, 22.22], [5.96, 4.17, 22.74], [7.44, 2.05, 23.35], [7.43, 9.04, 23.8], [-1.29, 4.98, 9.47]], "top_of_the_easiest_route_A": [[0.13, 4.9, 0.52], [1.66, 7.1, 0.65], [2.12, 0.15, 1.61], [0.5, 2.29, 1.95], [-0.29, 6.89, 24.42], [1.33, 4.75, 24.76], [2.45, 2.51, 25.72], [0.92, 0.31, 25.84], [3.28, 4.9, 0.52], [4.81, 7.1, 0.65], [5.27, 0.15, 1.61], [3.65, 2.29, 1.95], [2.86, 6.89, 24.42], [4.48, 4.75, 24.76], [5.6, 2.51, 25.72], [4.07, 0.31, 25.84], [6.44, 4.9, 0.52], [7.96, 7.1, 0.65], [8.42, 0.15, 1.61], [6.8, 2.29, 1.95], [6.01, 6.89, 24.42], [7.63, 4.75, 24.76], [8.75, 2.51, 25.72], [7.22, 0.31, 25.84], [1.87, 4.47, 2.56], [0.3, 6.67, 3.02], [-1.18, 8.8, 3.64], [1.95, 1.82, 4.15], [0.34, 3.98, 4.67], [1.9, 6.14, 5.19], [0.33, 8.31, 5.75], [0.33, 1.3, 6.28], [1.88, 3.47, 6.83], [0.3, 5.63, 7.34], [-1.27, 7.81, 7.88], [1.87, 0.81, 8.44], [0.27, 2.96, 8.99], [1.84, 5.12, 9.51], [0.31, 7.28, 10.0], [0.3, 0.31, 10.56], [1.77, 2.46, 11.21], [0.17, 4.61, 11.64], [0.39, 8.91, 12.66], [1.58, 4.35, 13.75], [-0.0, 2.03, 13.66], [-0.54, 9.12, 14.93], [1.53, 6.81, 15.37], [-0.1, 4.46, 15.88], [1.39, 2.4, 16.24], [2.79, 0.28, 16.97], [-0.29, 7.3, 17.38], [1.32, 5.15, 17.96], [-0.28, 2.99, 18.49], [1.26, 0.85, 19.01], [1.26, 7.88, 19.55], [-0.32, 5.73, 20.08], [1.25, 3.56, 20.62], [2.81, 1.42, 21.17], [-0.35, 8.45, 21.69], [1.25, 6.32, 22.21], [-0.33, 4.12, 22.75], [1.16, 2.01, 23.36], [1.14, 9.0, 23.8], [5.02, 4.47, 2.56], [3.45, 6.67, 3.02], [1.97, 8.8, 3.63], [5.1, 1.82, 4.15], [3.49, 3.98, 4.67], [5.05, 6.14, 5.19], [3.48, 8.31, 5.75], [3.48, 1.3, 6.29], [5.04, 3.46, 6.82], [3.45, 5.62, 7.34], [1.88, 7.8, 7.9], [5.02, 0.8, 8.44], [3.42, 2.96, 8.99], [4.98, 5.1, 9.47], [3.42, 7.28, 10.01], [3.46, 0.31, 10.56], [4.93, 2.43, 11.19], [3.32, 4.63, 11.64], [1.86, 6.78, 12.29], [3.57, 8.94, 12.62], [4.74, 4.22, 13.72], [3.15, 2.03, 13.5], [2.64, 9.13, 14.85], [4.01, 6.74, 14.82], [2.99, 4.46, 15.86], [4.52, 2.38, 16.26], [5.98, 0.32, 16.95], [2.89, 7.31, 17.46], [4.47, 5.16, 17.91], [2.87, 2.99, 18.49], [4.42, 0.85, 19.03], [4.43, 7.87, 19.53], [2.84, 5.72, 20.1], [4.41, 3.57, 20.61], [5.96, 1.43, 21.17], [2.81, 8.46, 21.7], [4.4, 6.32, 22.21], [2.82, 4.12, 22.75], [4.31, 2.02, 23.35], [4.29, 9.0, 23.8], [8.17, 4.47, 2.56], [6.6, 6.67, 3.02], [5.12, 8.8, 3.63], [8.26, 1.82, 4.15], [6.64, 3.98, 4.67], [8.2, 6.14, 5.19], [6.63, 8.31, 5.75], [6.63, 1.3, 6.29], [8.19, 3.46, 6.82], [6.6, 5.62, 7.33], [5.02, 7.81, 7.88], [8.17, 0.8, 8.44], [6.58, 2.94, 8.98], [8.14, 5.09, 9.46], [6.56, 7.29, 9.96], [6.6, 0.3, 10.6], [8.08, 2.43, 11.19], [6.47, 4.6, 11.61], [4.96, 6.78, 12.06], [6.7, 8.98, 12.6], [7.87, 4.17, 13.72], [6.29, 2.04, 13.57], [5.79, 9.07, 14.86], [8.81, 6.59, 14.4], [6.12, 4.52, 15.86], [7.66, 2.43, 16.29], [9.1, 0.31, 16.9], [5.99, 7.26, 17.26], [7.62, 5.17, 17.9], [6.02, 3.0, 18.49], [7.58, 0.86, 19.03], [7.57, 7.86, 19.53], [5.99, 5.74, 20.06], [7.56, 3.58, 20.61], [9.11, 1.42, 21.17], [5.96, 8.45, 21.68], [7.55, 6.32, 22.21], [5.97, 4.13, 22.74], [7.46, 2.02, 23.35], [7.44, 9.0, 23.8], [-3.06, 6.55, 14.19], [-1.35, 6.77, 11.96]]}, "notes_on_the_results": {"doubts": ["For W as an interstitial, or on a site beside an interstitial Mo atom, at the boundary: its highest hop along [3-50] moves 5 atoms at once, by 9.2 Å in all, in a cell only 9.5 Å wide, so its barrier may depend on that width."]}, "run_times": ["search for forms and paths on the learned potential PET-MAD, 24 runs (127 to 145 atoms): 2 to 3,818 s each on 8 vCPUs (AMD EPYC, Intel Xeon).", "search for forms and paths on the learned potential PET-MAD, 2 runs (143 to 145 atoms): 2,825 to 2,997 s each on 16 vCPUs (AMD EPYC, Intel Xeon).", "force constants on the learned potential PET-MAD, from which DFT's optimiser starts, 37 runs (143 to 145 atoms): 28 to 251 s each on 8 vCPUs (AMD EPYC, Intel Xeon).", "r²SCAN relaxations of forms, paths and saddles in the DFT code, 40 runs (143 to 145 atoms): 15 to 243 s each on one H100.", "r²SCAN single point, with a search for lower electronic states, in the DFT code, 31 runs (127 to 145 atoms): 32 to 65 s each on one H100.", "PBEsol stresses of the perfect crystal, for its lattice, in the DFT code (1 atoms): 5 s on 16 vCPUs (AMD EPYC).", "PBEsol single point, with a search for lower electronic states, in the DFT code, 17 runs (127 to 145 atoms): 22 to 38 s each on one H100.", "RPBE stresses of the perfect crystal, for its lattice, in the DFT code (1 atoms): 4 s on 16 vCPUs (AMD EPYC).", "RPBE single point, with a search for lower electronic states, in the DFT code, 17 runs (127 to 145 atoms): 16 to 41 s each on one H100.", "r²SCAN single point, with a search for lower electronic states, in the DFT code (144 atoms): 51 s on one H200.", "r²SCAN relaxations of forms, paths and saddles in the DFT code, 7 runs (127 to 128 atoms): 433 to 1,752 s each on 8 vCPUs (Intel Xeon).", "r²SCAN single point, with a search for lower electronic states, in the DFT code (128 atoms): 265 s on 16 vCPUs (AMD EPYC).", "PBEsol single point, with a search for lower electronic states, in the DFT code (128 atoms): 200 s on 16 vCPUs (AMD EPYC).", "RPBE single point, with a search for lower electronic states, in the DFT code (128 atoms): 136 s on 16 vCPUs (AMD EPYC)."]}